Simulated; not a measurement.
{"material": "Ia-3d Gd₃Ga₅O₁₂(110) on Fm-3m PbSe(110)", "family": "junctions of semiconductors and insulators", "design": {"substrate": "PbSe", "film": "Gd3Ga5O12", "fit": 1}, "method": "One abrupt interface between two stoichiometric slabs in vacuum, at 0 K, with the film strained to the substrate. Indices are on the axes of each space group's standard setting. Each crystal was relaxed beforehand in r²SCAN+rVV10 in VASP. The learned potential PET-MAD ranked its faces and endings, and with D3 chose the arrangement, and but for magnetic metals and some other magnets set the film's thinning and inner displacements and each slab's far face, which DFT holds as they are. r²SCAN+rVV10 in our DFT code (PAW, 480 eV, dipole correction) relaxed up to 6 Å on each side of the interface, and the same atoms of each slab alone, for up to three pairs of endings. The values are those of the pair with the highest work of separation less the cost of its two cuts, which is the potential's less what the bare slabs gain in DFT. Band edges are those of the unstrained bulk crystals in HSE06, plus any spin–orbit shift, lined up by the atoms' potentials in each slab's middle, and followed to the interface along any field there. The spin–orbit shifts of PbSe are HSE06's own, on that build. They're how far the whole zone's edges move, against the mean potential, when the coupling is turned on. The spin–orbit shifts of Gd₃Ga₅O₁₂ are from r²SCAN in VASP.", "check_against_measurements": {"summary": "The valence offsets were compared with published measurements on 103 pairs, whatever face was measured, and the conduction offsets on 40, many of them derived from measured gaps. They were 0.91 and 0.93 eV off (root mean square). Half of the valence offsets were within 0.38 eV, but 19 missed by over 1 eV, and the worst by 3.9 eV. Sorted afterwards, those with a face that is said to be made neutral by a partly filled plane, or with a warning of a field, did no better than predicting no change, and those with a gap of over 6 eV were about 1.2 eV off. The work and the dipole are unchecked. About a fifth of the library was added after this comparison: most of its magnets, ordered alloys and semimetals, every crystal of over 24 atoms, and those with Pr, Nd or a noble gas.", "properties": {"valence offset": {"bar": "missed, with a mean error in a change of 0.92 eV, against a bar of 0.35 and 1.76 for predicting no change", "least_change_taken_as_resolved": "0.95 eV"}, "conduction offset": {"bar": "missed, with a mean error in a change of 0.70 eV, against a bar of 0.35 and 1.42 for predicting no change", "least_change_taken_as_resolved": "0.95 eV"}}}, "known_limit": "Where our DFT code holds a lanthanide's 4f shell in the core, it uses pslibrary's PAW files with an added f projector. That projector was set by agreement with VASP, so a repeat in VASP isn't wholly independent. Our DFT code often warns that a k-mesh, which is shifted off Γ, lacks the crystal's symmetry. For 107 bulk crystals with that warning, the HSE06 gaps were within 0.1 eV of VASP's. Its effect on the slabs is untested.", "warnings": ["The 4f electrons of Gd are held in the core, as for a trivalent atom, by pslibrary's PAW files with an added f projector that was set by agreement with VASP.", "Only those faces of Gd₃Ga₅O₁₂ that have small cells were tried, so it may have one of lower energy.", "Nothing tests how far the two crystals would react in time, or whether this interface could be grown. Other faces, endings or oxygen contents can give very different values."], "caution": "Some of these results are doubtful; see the notes after them.", "substrate": {"formula": "PbSe", "space_group": "Fm-3m", "lattice_lengths_A": [6.145, 6.145, 6.145], "face": "(110)", "cells_in_the_ending": 1, "outer_planes_before_relaxing": "PbSe, PbSe at 2.2 Å", "on_the_relaxed_bare_face": "each element's outermost atom lies at a depth of 0.0 Å for Se and 0.0 Å for Pb", "hse06_gap_eV": 0.15, "r2scan_rvv10_gap_without_spin_orbit_coupling_eV": 0.57, "spin_orbit_coupling_included": true, "bare_ionisation_energy_eV": 4.64, "bare_electron_affinity_eV": 4.49}, "film": {"formula": "Gd3Ga5O12", "space_group": "Ia-3d", "lattice_lengths_A": [12.321, 12.321, 12.321], "face": "(110)", "cells_in_the_ending": 1, "outer_planes_before_relaxing": "O, GdGa at 0.4 Å, O₃ at 0.9 Å, Gd₂Ga₂O₄ at 1.6 Å (the cut goes through a plane of O₄, and leaves it partly filled, with O)", "on_the_relaxed_bare_face": "each element's outermost atom lies at a depth of 0.0 Å for O, 0.7 Å for Gd and 0.7 Å for Ga", "note": "The lattice lengths are the unstrained crystal's, and the bare levels the strained film's.", "hse06_gap_eV": 5.2, "r2scan_rvv10_gap_without_spin_orbit_coupling_eV": 4.09, "spin_orbit_coupling_included": true, "bare_ionisation_energy_eV": 6.68, "bare_electron_affinity_eV": 1.48}, "fit": "1 cell of Gd₃Ga₅O₁₂(110) on 4 of PbSe(110), with [1-11] along [1-1-1], in 106.8 Å² and 288 atoms; the film is strained by −0.2% and −0.2% in the plane and +0.3% along its normal", "values": {"valence_offset_eV": -3.25, "conduction_offset_eV": 1.79, "work_of_separation_J_per_m2": 1.25, "shortest_distance_across_A": 2.23, "interface_dipole_eV": -1.22, "alignment": "straddling (type I), with the lower conduction edge in PbSe and the higher valence edge in PbSe"}, "standard_errors": {}, "definitions": {"valence_offset_eV": "The film's valence edge less the substrate's.", "conduction_offset_eV": "The film's conduction edge less the substrate's.", "work_of_separation_J_per_m2": "The energy to part the interface into two relaxed slabs, with the film still strained.", "shortest_distance_across_A": "The shortest distance between an atom of the substrate and one of the film.", "interface_dipole_eV": "How far joining raises the film's levels against the substrate's, from where a common vacuum level puts them."}, "search": ["the learned potential PET-MAD, with D3's dispersion, relaxed 32 placings, and has a work of separation of 1.24 J/m² for this one", "PbSe ends, before relaxing and in one cell of its face, in PbSe, PbSe at 2.2 Å", "Gd₃Ga₅O₁₂ ends, before relaxing and in one cell of its face, in O, GdGa at 0.4 Å, O₃ at 0.9 Å, Gd₂Ga₂O₄ at 1.6 Å (the cut goes through a plane of O₄, and leaves it partly filled, with O)", "the potential has no spin, and was given Y in place of Gd"], "other_endings": [], "bonding": "shortest distance across 2.23 Å (O–Pb, the film's atom first); contacts within 1.17 times their covalent radii and 0.7 Å of both atoms' shortest: O–Pb 3.7 per nm² at 2.23–2.45 Å, Ga–Se 1.9 per nm² at 2.41–2.42 Å, Gd–Se 2.8 per nm² at 2.90–3.14 Å", "structure": {"cell_A": [[8.69, 6.145, 0.0], [-8.69, 6.145, 0.0], [0.0, 0.0, 60.48]], "symbols": "Pb Se Pb Se Pb Se Pb Se Pb Se Pb Se Pb Se Pb Se Pb Se Pb Se Pb Se Pb Se Pb Se Pb Se Pb Se Pb Se Pb Se Pb Se Pb Se Pb Se Pb Se Pb Se Pb Se Pb Se Pb Se Pb Se Pb Se Pb Se Pb Se Pb Se Pb Se Pb Se Pb Se Pb Se Pb Se Pb Se Pb Se Pb Se Pb Se Pb Se Pb Se Pb Se Pb Se Pb Se O Gd Ga O O O Gd Gd Ga Ga O O O O O O O O Ga Ga Ga Ga O O O O O O O O Gd Gd Ga Ga O O O O Gd Gd Ga Ga O O O O Gd Gd Ga Ga O O O O O O O O Ga Ga Ga Ga O O O O O O O O Gd Gd Ga Ga O O O O Gd Gd Ga Ga O O O O Gd Gd Ga Ga O O O O O O O O Ga Ga Ga Ga O O O O O O O O Gd Gd Ga Ga O O O O Gd Gd Ga Ga O O O O Gd Gd Ga Ga O O O O O O O O Ga Ga Ga Ga O O O O O O O O Gd Gd Ga Ga O O O O Gd Gd Ga Ga O O O O Gd Gd Ga Ga O O O O O O O O Ga Ga Ga Ga O O O O O O O O Gd Gd Ga Ga O O O Gd Ga O", "substrate_atoms": 88, "positions_from_the_learned_potential_A": [[-4.34, 6.34, 7.54], [-4.35, 9.13, 7.5], [-2.18, 9.23, 9.45], [-2.17, 6.14, 9.47], [-4.34, 6.17, 11.85], [-4.34, 9.18, 11.86], [-2.17, 9.22, 13.94], [-2.17, 6.14, 13.94], [-4.35, 6.14, 16.11], [4.35, 3.07, 16.11], [-2.17, 9.22, 18.28], [-2.17, 6.14, 18.28], [-4.35, 6.14, 20.45], [4.35, 3.07, 20.45], [-2.17, 9.22, 22.63], [-2.17, 6.14, 22.63], [-4.51, 6.2, 24.9], [4.29, 3.1, 24.68], [-2.24, 9.17, 26.94], [-2.52, 6.15, 27.05], [-4.43, 6.24, 29.24], [4.27, 3.03, 29.44], [0.0, 0.2, 7.54], [-0.0, 2.99, 7.5], [2.17, 3.08, 9.45], [-6.52, 6.14, 9.47], [0.0, 0.03, 11.85], [0.0, 3.04, 11.86], [2.17, 3.07, 13.94], [-6.52, 6.14, 13.94], [0.0, 0.0, 16.11], [-0.0, 3.07, 16.11], [2.17, 3.07, 18.28], [-6.52, 6.14, 18.28], [-0.0, 0.0, 20.45], [-0.0, 3.07, 20.45], [2.17, 3.07, 22.63], [-6.52, 6.14, 22.63], [0.02, 0.01, 24.9], [0.04, 3.1, 24.79], [2.09, 2.94, 27.37], [-6.57, 6.23, 27.01], [-1.58, 10.97, 30.96], [-0.06, 2.77, 29.3], [0.0, 6.34, 7.54], [-0.0, 9.13, 7.5], [2.17, 9.23, 9.45], [2.17, 6.14, 9.47], [0.0, 6.17, 11.85], [0.0, 9.18, 11.86], [2.17, 9.22, 13.94], [2.17, 6.14, 13.94], [0.0, 6.14, 16.11], [0.0, 9.22, 16.11], [2.17, 9.22, 18.28], [2.17, 6.14, 18.28], [-0.0, 6.14, 20.45], [0.0, 9.22, 20.45], [2.17, 9.22, 22.63], [2.17, 6.14, 22.63], [-0.03, 6.11, 24.57], [0.04, 9.15, 24.95], [2.31, 9.26, 27.0], [2.79, 6.36, 27.31], [0.14, 5.97, 28.3], [-0.26, 8.77, 28.93], [4.35, 6.34, 7.54], [4.34, 9.13, 7.5], [-2.18, 3.08, 9.45], [6.52, 6.14, 9.47], [4.35, 6.17, 11.85], [4.35, 9.18, 11.86], [-2.17, 3.07, 13.94], [6.52, 6.14, 13.94], [4.35, 6.14, 16.11], [4.35, 9.22, 16.11], [-2.17, 3.07, 18.28], [6.52, 6.14, 18.28], [4.35, 6.14, 20.45], [4.35, 9.22, 20.45], [-2.17, 3.07, 22.63], [6.52, 6.14, 22.63], [4.52, 6.13, 24.91], [4.28, 9.24, 24.81], [-1.97, 2.91, 27.11], [6.65, 6.11, 26.91], [4.72, 6.49, 29.39], [-3.91, 3.24, 29.37], [4.26, 3.48, 52.98], [2.65, 7.7, 52.29], [2.84, 4.14, 52.28], [1.1, 3.93, 52.18], [5.99, 5.5, 51.91], [-0.52, 9.97, 51.98], [-2.7, 9.34, 51.69], [8.0, 6.03, 51.45], [-2.58, 2.91, 51.3], [-0.71, 6.09, 51.38], [-2.34, 6.67, 51.72], [-1.02, 2.28, 51.64], [2.3, 9.39, 51.21], [3.1, 5.81, 51.34], [4.63, 8.01, 51.31], [0.71, 7.22, 51.36], [1.13, 1.18, 50.74], [-4.31, 7.94, 50.63], [-3.68, 6.24, 50.35], [0.49, 9.29, 50.53], [4.91, 6.05, 50.5], [0.55, 2.99, 50.61], [-0.3, 4.88, 50.1], [-3.14, 4.3, 50.31], [5.15, 4.26, 49.72], [0.31, 11.06, 49.66], [-1.21, 8.79, 49.65], [6.66, 6.49, 49.59], [-5.3, 5.5, 49.44], [2.13, 3.69, 49.45], [3.72, 9.25, 49.41], [1.61, 6.06, 49.36], [3.86, 2.99, 49.37], [-7.04, 6.18, 49.44], [3.83, 6.79, 48.98], [1.56, 8.44, 48.93], [-0.27, 2.72, 48.7], [-2.9, 6.4, 48.62], [-1.62, 10.71, 48.3], [-1.59, 4.55, 48.2], [-1.6, 1.52, 48.26], [-1.57, 7.64, 48.28], [-2.98, 2.72, 47.92], [-0.24, 6.43, 47.87], [-7.06, 6.79, 47.67], [-4.86, 8.48, 47.64], [1.64, 3.01, 47.25], [-4.9, 6.11, 47.2], [1.61, 9.16, 47.24], [3.84, 6.11, 47.25], [2.11, 5.42, 47.21], [3.33, 9.85, 47.21], [-2.01, 8.82, 46.95], [7.46, 6.46, 46.95], [0.31, 10.42, 46.86], [5.14, 4.86, 46.86], [-3.09, 4.87, 46.35], [-0.15, 4.26, 46.36], [0.55, 6.1, 46.13], [-3.79, 9.18, 46.13], [-3.79, 3.03, 46.12], [-8.14, 6.1, 46.12], [4.2, 7.33, 45.9], [1.25, 7.95, 45.9], [0.8, 1.79, 45.39], [-4.04, 7.34, 45.4], [3.11, 3.38, 45.3], [-6.35, 5.75, 45.3], [-0.99, 6.78, 45.07], [-2.25, 2.35, 45.07], [-0.53, 9.17, 45.03], [5.98, 6.1, 45.03], [-0.53, 3.03, 45.03], [-2.71, 6.1, 45.03], [-0.53, 11.58, 44.58], [-2.71, 9.83, 44.58], [-4.62, 3.37, 44.34], [1.37, 5.76, 44.34], [-5.97, 7.64, 43.94], [2.72, 7.64, 43.94], [-5.96, 4.57, 43.94], [2.72, 4.56, 43.94], [1.39, 9.51, 43.54], [4.06, 5.77, 43.54], [-2.72, 5.42, 43.31], [-0.52, 3.71, 43.31], [-2.71, 3.03, 42.85], [-0.53, 6.1, 42.85], [-2.71, 9.17, 42.85], [8.16, 6.1, 42.85], [6.44, 6.78, 42.82], [-0.99, 8.49, 42.81], [2.35, 3.37, 42.58], [-5.59, 5.76, 42.57], [-4.05, 7.94, 42.49], [0.81, 1.19, 42.49], [1.27, 7.34, 41.98], [4.18, 7.94, 41.98], [4.9, 6.1, 41.76], [0.55, 3.03, 41.76], [-3.79, 6.1, 41.76], [0.55, 9.17, 41.76], [-0.17, 11.01, 41.53], [5.61, 4.26, 41.53], [-3.54, 4.26, 41.02], [0.3, 4.87, 41.03], [-1.24, 2.68, 40.94], [-2.0, 6.45, 40.94], [3.35, 5.42, 40.7], [2.09, 9.85, 40.7], [3.81, 3.03, 40.66], [-7.05, 6.1, 40.66], [3.81, 9.18, 40.66], [1.64, 6.1, 40.66], [-4.87, 6.78, 40.21], [1.63, 2.35, 40.21], [-0.29, 8.84, 39.97], [5.74, 6.43, 39.97], [-1.62, 4.56, 39.57], [-1.62, 10.71, 39.57], [-1.63, 7.64, 39.57], [-1.62, 1.49, 39.57], [-2.97, 8.83, 39.17], [-0.27, 0.3, 39.17], [1.63, 6.76, 38.94], [3.82, 8.51, 38.94], [1.64, 9.17, 38.48], [3.81, 6.1, 38.48], [1.63, 3.03, 38.48], [-4.87, 6.1, 38.48], [-6.59, 5.42, 38.44], [3.35, 3.71, 38.44], [-2.01, 2.67, 38.21], [-1.23, 6.46, 38.21], [0.31, 4.27, 38.12], [-3.55, 4.86, 38.12], [5.6, 4.87, 37.61], [-0.15, 10.4, 37.62], [-8.14, 6.1, 37.39], [-3.79, 3.03, 37.39], [-3.79, 9.17, 37.39], [0.55, 6.1, 37.39], [-4.49, 7.33, 37.16], [1.25, 1.8, 37.16], [0.8, 7.93, 36.65], [4.65, 7.34, 36.66], [3.11, 9.53, 36.56], [2.34, 5.75, 36.56], [7.69, 6.8, 36.31], [-2.25, 8.48, 36.3], [-0.56, 3.02, 36.35], [-2.71, 6.1, 36.3], [-0.53, 9.17, 36.28], [5.98, 6.11, 36.32], [-0.54, 5.4, 35.87], [-2.74, 3.71, 35.82], [4.1, 3.32, 35.58], [-7.31, 5.79, 35.6], [2.72, 7.64, 35.25], [-5.95, 7.63, 35.3], [2.81, 4.58, 35.24], [-5.96, 4.59, 35.24], [1.43, 3.38, 34.95], [-4.64, 5.8, 34.74], [5.94, 5.38, 34.64], [-0.52, 9.83, 34.55], [-2.73, 9.18, 34.07], [8.07, 6.14, 34.1], [-2.7, 3.01, 34.1], [-0.55, 6.06, 34.17], [-2.26, 6.74, 34.06], [-0.93, 2.39, 34.09], [2.31, 9.56, 33.9], [3.15, 5.79, 33.91], [4.62, 7.98, 33.78], [0.78, 7.25, 33.83], [1.3, 1.24, 33.26], [-4.51, 7.93, 33.06], [-3.76, 6.14, 32.92], [0.55, 9.13, 33.04], [4.93, 6.14, 33.03], [0.74, 3.1, 33.24], [-0.21, 4.74, 32.89], [-3.09, 4.21, 32.73], [5.08, 4.3, 32.35], [0.41, 11.06, 32.32], [-1.23, 8.84, 32.2], [6.69, 6.49, 32.36], [-5.26, 5.4, 31.81], [2.05, 3.77, 32.05], [3.6, 9.08, 32.01], [1.74, 6.15, 32.05], [3.74, 3.12, 31.81], [-6.85, 6.0, 32.24], [3.8, 6.79, 31.5], [1.6, 8.4, 31.65], [-2.68, 6.42, 31.13], [-1.56, 4.49, 31.13], [-1.22, 7.61, 30.84], [-0.08, 6.11, 30.63]], "relaxed_positions_A": [[-4.34, 6.34, 7.54], [-4.35, 9.13, 7.5], [-2.18, 9.23, 9.45], [-2.17, 6.14, 9.47], [-4.34, 6.17, 11.85], [-4.34, 9.18, 11.86], [-2.17, 9.22, 13.94], [-2.17, 6.14, 13.94], [-4.35, 6.14, 16.11], [4.35, 3.07, 16.11], [-2.17, 9.22, 18.28], [-2.17, 6.14, 18.28], [-4.35, 6.14, 20.45], [4.35, 3.07, 20.45], [-2.17, 9.22, 22.63], [-2.17, 6.14, 22.63], [-4.5, 6.19, 24.87], [4.29, 3.09, 24.7], [-2.23, 9.2, 26.93], [-2.54, 6.16, 27.05], [-4.49, 6.26, 29.2], [4.28, 3.06, 29.44], [0.0, 0.2, 7.54], [-0.0, 2.99, 7.5], [2.17, 3.08, 9.45], [-6.52, 6.14, 9.47], [0.0, 0.03, 11.85], [0.0, 3.04, 11.86], [2.17, 3.07, 13.94], [-6.52, 6.14, 13.94], [0.0, 0.0, 16.11], [0.0, 3.07, 16.11], [2.17, 3.07, 18.28], [-6.52, 6.14, 18.28], [0.0, 0.0, 20.45], [0.0, 3.07, 20.45], [2.17, 3.07, 22.63], [-6.52, 6.14, 22.63], [0.03, 0.01, 24.83], [0.06, 3.11, 24.81], [2.14, 2.96, 27.22], [-6.59, 6.22, 26.99], [-1.6, 10.94, 30.94], [-0.03, 2.86, 29.2], [0.0, 6.34, 7.54], [-0.0, 9.13, 7.5], [2.17, 9.23, 9.45], [2.17, 6.14, 9.47], [0.0, 6.17, 11.85], [0.0, 9.18, 11.86], [2.17, 9.22, 13.94], [2.17, 6.14, 13.94], [0.0, 6.14, 16.11], [0.0, 9.22, 16.11], [2.17, 9.22, 18.28], [2.17, 6.14, 18.28], [0.0, 6.14, 20.45], [0.0, 9.22, 20.45], [2.17, 9.22, 22.63], [2.17, 6.14, 22.63], [-0.03, 6.12, 24.55], [0.04, 9.16, 24.96], [2.33, 9.26, 26.97], [2.85, 6.34, 27.36], [0.14, 5.97, 28.24], [-0.24, 8.79, 28.94], [4.35, 6.34, 7.54], [4.34, 9.13, 7.5], [-2.18, 3.08, 9.45], [6.52, 6.14, 9.47], [4.35, 6.17, 11.85], [4.35, 9.18, 11.86], [-2.17, 3.07, 13.94], [6.52, 6.14, 13.94], [4.35, 6.14, 16.11], [4.35, 9.22, 16.11], [-2.17, 3.07, 18.28], [6.52, 6.14, 18.28], [4.35, 6.14, 20.45], [4.35, 9.22, 20.45], [-2.17, 3.07, 22.63], [6.52, 6.14, 22.63], [4.51, 6.12, 24.89], [4.29, 9.24, 24.8], [-1.99, 2.92, 27.02], [6.68, 6.12, 26.88], [4.82, 6.52, 29.37], [-3.9, 3.28, 29.35], [4.26, 3.47, 53.01], [2.65, 7.69, 52.32], [2.84, 4.13, 52.31], [1.1, 3.92, 52.21], [5.99, 5.49, 51.95], [-0.52, 9.96, 52.02], [-2.7, 9.34, 51.72], [8.0, 6.03, 51.48], [-2.58, 2.9, 51.34], [-0.71, 6.08, 51.41], [-2.34, 6.66, 51.75], [-1.01, 2.27, 51.67], [2.3, 9.38, 51.25], [3.1, 5.8, 51.38], [4.63, 8.0, 51.35], [0.71, 7.21, 51.39], [1.13, 1.17, 50.77], [-4.31, 7.94, 50.66], [-3.68, 6.23, 50.38], [0.49, 9.28, 50.57], [4.91, 6.04, 50.53], [0.55, 2.98, 50.65], [-0.3, 4.88, 50.14], [-3.14, 4.29, 50.34], [5.15, 4.25, 49.75], [0.31, 11.05, 49.7], [-1.21, 8.79, 49.68], [6.66, 6.48, 49.63], [-5.3, 5.49, 49.48], [2.13, 3.68, 49.49], [3.72, 9.24, 49.44], [1.61, 6.05, 49.4], [3.86, 2.98, 49.4], [-7.04, 6.17, 49.47], [3.83, 6.78, 49.02], [1.56, 8.43, 48.97], [-0.27, 2.71, 48.73], [-2.9, 6.4, 48.65], [-1.62, 10.7, 48.33], [-1.59, 4.54, 48.23], [-1.6, 1.51, 48.3], [-1.57, 7.64, 48.31], [-2.98, 2.71, 47.95], [-0.24, 6.42, 47.91], [-7.06, 6.78, 47.7], [-4.86, 8.47, 47.67], [1.64, 3.0, 47.28], [-4.9, 6.1, 47.23], [1.61, 9.15, 47.27], [3.84, 6.1, 47.29], [2.12, 5.41, 47.24], [3.33, 9.85, 47.25], [-2.01, 8.81, 46.98], [7.46, 6.45, 46.98], [0.31, 10.41, 46.89], [5.15, 4.85, 46.89], [-3.09, 4.86, 46.39], [-0.15, 4.25, 46.39], [0.55, 6.09, 46.16], [-3.79, 9.17, 46.16], [-3.79, 3.02, 46.16], [-8.14, 6.09, 46.16], [4.2, 7.32, 45.93], [1.25, 7.94, 45.93], [0.8, 1.78, 45.43], [-4.04, 7.34, 45.43], [3.11, 3.37, 45.34], [-6.35, 5.74, 45.34], [-0.99, 6.77, 45.1], [-2.25, 2.34, 45.1], [-0.53, 9.16, 45.06], [5.98, 6.09, 45.06], [-0.53, 3.02, 45.06], [-2.71, 6.09, 45.06], [-0.52, 11.58, 44.61], [-2.71, 9.82, 44.61], [-4.61, 3.36, 44.37], [1.37, 5.75, 44.38], [-5.97, 7.63, 43.98], [2.73, 7.63, 43.97], [-5.96, 4.56, 43.97], [2.72, 4.55, 43.97], [1.39, 9.5, 43.57], [4.06, 5.76, 43.57], [-2.72, 5.41, 43.34], [-0.52, 3.7, 43.34], [-2.71, 3.02, 42.88], [-0.53, 6.09, 42.88], [-2.71, 9.16, 42.88], [8.16, 6.1, 42.88], [6.44, 6.77, 42.85], [-0.99, 8.48, 42.85], [2.35, 3.37, 42.61], [-5.59, 5.75, 42.61], [-4.05, 7.93, 42.52], [0.81, 1.18, 42.52], [1.27, 7.33, 42.02], [4.18, 7.93, 42.02], [4.9, 6.09, 41.79], [0.55, 3.02, 41.79], [-3.79, 6.09, 41.79], [0.55, 9.16, 41.79], [-0.16, 11.0, 41.56], [5.62, 4.25, 41.56], [-3.54, 4.25, 41.06], [0.3, 4.86, 41.06], [-1.24, 2.67, 40.97], [-2.0, 6.44, 40.97], [3.36, 5.41, 40.73], [2.1, 9.84, 40.73], [3.82, 3.02, 40.69], [-7.05, 6.09, 40.69], [3.82, 9.17, 40.69], [1.64, 6.09, 40.69], [-4.87, 6.77, 40.24], [1.63, 2.34, 40.24], [-0.29, 8.83, 40.01], [5.74, 6.42, 40.01], [-1.62, 4.56, 39.6], [-1.62, 10.7, 39.6], [-1.63, 7.63, 39.61], [-1.62, 1.48, 39.61], [-2.97, 8.82, 39.2], [-0.27, 0.29, 39.21], [1.63, 6.75, 38.97], [3.82, 8.5, 38.97], [1.64, 9.16, 38.51], [3.81, 6.09, 38.51], [1.63, 3.02, 38.52], [-4.87, 6.09, 38.52], [-6.59, 5.42, 38.48], [3.35, 3.7, 38.48], [-2.01, 2.66, 38.24], [-1.23, 6.45, 38.24], [0.31, 4.26, 38.15], [-3.54, 4.85, 38.15], [5.6, 4.86, 37.65], [-0.15, 10.39, 37.65], [-8.14, 6.09, 37.42], [-3.79, 3.02, 37.42], [-3.79, 9.16, 37.42], [0.55, 6.09, 37.42], [-4.49, 7.32, 37.19], [1.25, 1.79, 37.19], [0.8, 7.92, 36.69], [4.65, 7.34, 36.69], [3.11, 9.52, 36.6], [2.34, 5.74, 36.6], [7.69, 6.78, 36.35], [-2.24, 8.48, 36.34], [-0.56, 3.02, 36.35], [-2.71, 6.09, 36.3], [-0.53, 9.17, 36.3], [5.98, 6.09, 36.33], [-0.52, 5.4, 35.89], [-2.76, 3.69, 35.84], [4.1, 3.33, 35.63], [-7.3, 5.77, 35.65], [2.72, 7.64, 35.24], [-5.94, 7.62, 35.29], [2.81, 4.58, 35.26], [-5.95, 4.58, 35.27], [1.42, 3.39, 34.96], [-4.63, 5.78, 34.75], [5.92, 5.38, 34.66], [-0.5, 9.82, 34.57], [-2.73, 9.17, 34.07], [8.07, 6.12, 34.1], [-2.71, 3.02, 34.11], [-0.54, 6.05, 34.17], [-2.25, 6.73, 34.06], [-0.94, 2.39, 34.08], [2.31, 9.57, 33.91], [3.15, 5.76, 33.91], [4.63, 7.97, 33.79], [0.78, 7.25, 33.83], [1.31, 1.22, 33.28], [-4.51, 7.92, 33.08], [-3.73, 6.14, 32.9], [0.55, 9.12, 33.03], [4.92, 6.13, 33.02], [0.74, 3.09, 33.24], [-0.2, 4.74, 32.89], [-3.09, 4.22, 32.75], [5.06, 4.29, 32.36], [0.42, 11.04, 32.33], [-1.23, 8.83, 32.21], [6.68, 6.47, 32.36], [-5.25, 5.42, 31.8], [2.05, 3.72, 32.05], [3.61, 9.07, 31.97], [1.74, 6.12, 31.99], [3.75, 3.1, 31.79], [-6.84, 5.98, 32.27], [3.83, 6.79, 31.49], [1.59, 8.39, 31.65], [-2.69, 6.44, 31.15], [-1.57, 4.47, 31.08], [-1.24, 7.62, 30.81], [-0.1, 6.11, 30.59]], "largest_force_eV_per_A": 0.032}, "notes_on_the_results": {"warnings": ["Spin–orbit coupling may close or invert PbSe's gap, so its edges may be out by a few tenths of an eV.", "Gd₃Ga₅O₁₂'s bare levels, and so the dipole, are those of its partly filled plane, and may be far from a real surface's. So may the line-up, where the crystals hardly bond.", "The joined cell has rearranged, moving an atom of Pb in PbSe by 2.8 Å, and another search could end elsewhere.", "The crystals have begun to react or mix, and the values include that. These atoms have lost at least half of their shortest bonds to their own crystal, and are bonded to the other: 1 Pb of PbSe (from Se to O).", "The comparison with measurements had no search of the whole zone, and took every spin–orbit shift from r²SCAN, so it doesn't test how the edges of PbSe are found here."]}, "run_times": ["structure search with the learned potential PET-MAD and D3 (288 atoms): 1,084 s on 16 vCPUs (AMD EPYC).", "r²SCAN+rVV10 potentials and edges of a bulk crystal in our DFT code (2 atoms): 4 s on 16 vCPUs (AMD EPYC).", "HSE06 band edges of a bulk crystal in our DFT code (2 atoms): 6 s on 16 vCPUs (AMD EPYC).", "r²SCAN+rVV10 potentials and edges of a bulk crystal in our DFT code (80 atoms): 51 s on 16 vCPUs (Intel Xeon).", "HSE06 band edges of a bulk crystal in our DFT code (80 atoms): 494 s on 60 vCPUs (AMD EPYC).", "r²SCAN+rVV10 relaxation of a slab in our DFT code, 2 runs (288 atoms): 5,375 to 5,815 s each on 60 vCPUs (Intel Xeon).", "r²SCAN+rVV10 single point of a slab in our DFT code (288 atoms): 1,477 s on 60 vCPUs (Intel Xeon).", "r²SCAN+rVV10 relaxation of a slab in our DFT code (88 atoms): 105 s on 16 vCPUs (Intel Xeon).", "r²SCAN+rVV10 single point of a slab in our DFT code (88 atoms): 104 s on 16 vCPUs (Intel Xeon).", "r²SCAN+rVV10 relaxation of a slab in our DFT code (200 atoms): 4,934 s on 16 vCPUs (Intel Xeon).", "r²SCAN+rVV10 single point of a slab in our DFT code (200 atoms): 1,139 s on 16 vCPUs (Intel Xeon).", "HSE06 band edges of PbSe, at listed points and over the zone, in our DFT code (2 atoms): 9 s on 16 vCPUs (Intel Xeon).", "HSE06 band edges of PbSe over the zone, without and with spin–orbit coupling, each started from r²SCAN, in our DFT code (2 atoms): 41 s on 16 vCPUs (Intel Xeon).", "HSE06 band edges of Gd₃Ga₅O₁₂, at listed points and over the zone, in our DFT code (80 atoms): 77 s on 16 vCPUs (Intel Xeon)."]}